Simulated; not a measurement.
{"formula": "Ca2Ag3TaO6", "space_group": "C2/m", "property": "Bader charges", "method": {"name": "r²SCAN, with Bader's analysis of the density", "program": "our DFT code", "known_error": "In our tests on over 100 crystals, our DFT code's and VASP's mean charges of an element differed by 0.01 e in the median, and by about 0.3 e at most, in perchlorates, where our DFT code's match a calculation with all the electrons."}, "notes": ["A Bader charge is not an oxidation state: in a salt it's usually smaller, and in an alloy it also counts how the atoms share the space.", "Our own script averages the atoms' charges, and gives any maximum of the density on a bond between two like atoms of a non-metal or metalloid to those atoms.", "The values leave out spin–orbit coupling.", "The remaining notes are on the crystal's structure and ground state.", "r²SCAN puts Cu's and Ag's filled d levels too high, so such a compound's gap is typically 0.8 to 1.5 eV too narrow, and can close."], "values": {"mean_charges_e": {"Ag": 0.52, "Ca": 1.58, "Ta": 3.01, "O": -1.29}, "mean_basin_volumes_Å3": {"Ag": 22.3, "Ca": 11.7, "Ta": 9.1, "O": 14.0}}, "structure": {"cell": {"a": 5.827, "b": 10.102, "c": 6.546, "beta": 107.6}, "sites": [["Ag", "2a", 0, 0, 0], ["Ag", "4g", 0, 0.3477, 0], ["Ca", "4h", 0, 0.1667, 0.5], ["Ta", "2d", 0, 0.5, 0.5], ["O", "4i", 0.1522, 0, 0.3289], ["O", "8j", 0.0871, 0.3547, 0.3299]], "relaxed_in": "r²SCAN", "starting_structure": "a guess, made by putting other elements into another crystal's structure, and relaxing or resizing it with learned potentials"}, "ground_state": {"method": "r²SCAN", "program": "our DFT code", "energy_above_hull_meV_per_atom": 0, "magnetic_order": "none"}, "run_times": {"this_property": ["Our DFT code, r²SCAN single point with Bader charges (12 atoms, 245 k-points): 23 s on 4 vCPUs (AMD EPYC)."]}}